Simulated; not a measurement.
{"material": "C2/m Ga₂O₃(100) on C2/c Y₂GeO₅(10-1)", "family": "junctions of semiconductors and insulators", "design": {"substrate": "Y2GeO5", "film": "Ga2O3", "fit": 1}, "method": "One abrupt interface between two stoichiometric slabs in vacuum, at 0 K, with the film strained to the substrate. Indices are on the axes of each space group's standard setting. Each crystal was relaxed beforehand in r²SCAN+rVV10 in VASP. The learned potential PET-MAD ranked its faces and endings, and with D3 chose the arrangement, and but for magnetic metals and some other magnets set the film's thinning and inner displacements and each slab's far face, which DFT holds as they are. r²SCAN+rVV10 in our DFT code (PAW, 480 eV, dipole correction) relaxed up to 6 Å on each side of the interface, and the same atoms of each slab alone, for up to three pairs of endings. The values are those of the pair with the highest work of separation less the cost of its two cuts, which is the potential's less what the bare slabs gain in DFT. Band edges are those of the unstrained bulk crystals in HSE06, plus any spin–orbit shift from r²SCAN in VASP, lined up by the atoms' potentials in each slab's middle, and followed to the interface along any field there.", "check_against_measurements": {"summary": "The valence offsets were compared with published measurements on 103 pairs, whatever face was measured, and the conduction offsets on 40, many of them derived from measured gaps. They were 0.91 and 0.93 eV off (root mean square). Half of the valence offsets were within 0.38 eV, but 19 missed by over 1 eV, and the worst by 3.9 eV. Sorted afterwards, those with a face that is said to be made neutral by a partly filled plane, or with a warning of a field, did no better than predicting no change, and those with a gap of over 6 eV were about 1.2 eV off. The work and the dipole are unchecked. About a fifth of the library was added after this comparison: most of its magnets, ordered alloys and semimetals, every crystal of over 24 atoms, and those with Pr, Nd or a noble gas.", "properties": {"valence offset": {"bar": "missed, with a mean error in a change of 0.92 eV, against a bar of 0.35 and 1.76 for predicting no change", "least_change_taken_as_resolved": "0.95 eV"}, "conduction offset": {"bar": "missed, with a mean error in a change of 0.70 eV, against a bar of 0.35 and 1.42 for predicting no change", "least_change_taken_as_resolved": "0.95 eV"}}}, "known_limit": "Our DFT code often warns that a k-mesh, which is shifted off Γ, lacks the crystal's symmetry. For 107 bulk crystals with that warning, the HSE06 gaps were within 0.1 eV of VASP's. Its effect on the slabs is untested.", "warnings": ["Only those faces of Y₂GeO₅ that have small cells were tried, so it may have one of lower energy.", "Nothing tests how far the two crystals would react in time, or whether this interface could be grown. Other faces, endings or oxygen contents can give very different values."], "substrate": {"formula": "Y2GeO5", "space_group": "C2/c", "lattice_lengths_A": [14.874, 6.804, 10.409], "face": "(10-1)", "cells_in_the_ending": 1, "outer_planes_before_relaxing": "O₂, Y₂O₂ at 0.4 Å, Ge₂O₂ at 1.0 Å, Y₂O₂ at 1.9 Å", "on_the_relaxed_bare_face": "each element's outermost atom lies at a depth of 0.0 Å for O, 0.7 Å for Y and 0.9 Å for Ge", "hse06_gap_eV": 5.86, "r2scan_rvv10_gap_without_spin_orbit_coupling_eV": 4.73, "spin_orbit_coupling_included": true, "bare_ionisation_energy_eV": 8.14, "bare_electron_affinity_eV": 2.28}, "film": {"formula": "Ga2O3", "space_group": "C2/m", "lattice_lengths_A": [12.235, 3.04, 5.807], "face": "(100)", "cells_in_the_ending": 1, "outer_planes_before_relaxing": "GaO₂, Ga at 1.0 Å, O₂ at 2.1 Å", "on_the_relaxed_bare_face": "each element's outermost atom lies at a depth of 0.0 Å for O and 0.3 Å for Ga", "note": "The lattice lengths are the unstrained crystal's, and the bare levels the strained film's.", "hse06_gap_eV": 4.17, "r2scan_rvv10_gap_without_spin_orbit_coupling_eV": 2.97, "spin_orbit_coupling_included": true, "bare_ionisation_energy_eV": 8.21, "bare_electron_affinity_eV": 4.05}, "fit": "5 cells of Ga₂O₃(100) on 1 of Y₂GeO₅(10-1), with [011] along [010], in 87.6 Å² and 328 atoms; the film is strained by +4.2% and −4.8% in the plane and +0.3% along its normal", "values": {"valence_offset_eV": -0.04, "conduction_offset_eV": -1.73, "work_of_separation_J_per_m2": 0.83, "shortest_distance_across_A": 1.95, "interface_dipole_eV": 0.03, "alignment": "between types I and II, as the two valence edges are nearly level"}, "standard_errors": {}, "definitions": {"valence_offset_eV": "The film's valence edge less the substrate's.", "conduction_offset_eV": "The film's conduction edge less the substrate's.", "work_of_separation_J_per_m2": "The energy to part the interface into two relaxed slabs, with the film still strained.", "shortest_distance_across_A": "The shortest distance between an atom of the substrate and one of the film.", "interface_dipole_eV": "How far joining raises the film's levels against the substrate's, from where a common vacuum level puts them."}, "search": ["the learned potential PET-MAD, with D3's dispersion, relaxed 32 placings, and has a work of separation of 0.84 J/m² for this one", "Y₂GeO₅ ends, before relaxing and in one cell of its face, in O₂, Y₂O₂ at 0.4 Å, Ge₂O₂ at 1.0 Å, Y₂O₂ at 1.9 Å", "Ga₂O₃ ends, before relaxing and in one cell of its face, in GaO₂, Ga at 1.0 Å, O₂ at 2.1 Å"], "other_endings": [], "bonding": "shortest distance across 1.95 Å (Ga–O, the film's atom first); contacts within 1.17 times their covalent radii and 0.7 Å of both atoms' shortest: Ga–O 2.3 per nm² at 1.95–2.01 Å, O–Y 2.3 per nm² at 2.35–2.40 Å", "structure": {"cell_A": [[6.804, 0.0, 0.0], [0.0, 12.879, 0.0], [0.0, 0.0, 57.6]], "symbols": "O O O O Y Y O O Ge Ge Y Y O O O O O O O O Y Y Ge Ge O O Y Y O O O O O O O O Y Y O O Ge Ge Y Y O O O O O O O O Y Y Ge Ge O O Y Y O O O O O O O O Y Y O O Ge Ge Y Y O O O O O O O O Y Y Ge Ge O O Y Y O O O O O O O O Y Y O O Ge Ge Y Y O O O O O O O O Y Y Ge Ge O O Y Y O O O O O O Ga Ga O O Ga Ga O O O O Ga Ga O O Ga Ga O O O O Ga Ga O O Ga Ga O O O O Ga Ga O O Ga Ga O O O O Ga Ga O O Ga Ga O O O O Ga Ga O O Ga Ga O O O O Ga Ga O O Ga Ga O O O O Ga Ga O O Ga Ga O O O O Ga Ga O O Ga Ga O O O O Ga Ga O O Ga Ga O O O O Ga Ga O O Ga Ga O O O O Ga Ga O O Ga Ga O O O O Ga Ga O O Ga Ga O O O O Ga Ga O O Ga Ga O O O O Ga Ga O O Ga Ga O O O O Ga Ga O O Ga Ga O O O O Ga Ga O O Ga Ga O O O O Ga Ga O O Ga Ga O O O O Ga Ga O O Ga Ga O O O O Ga Ga O O Ga Ga O O", "substrate_atoms": 128, "positions_from_the_learned_potential_A": [[1.63, 6.47, 7.11], [1.79, 0.03, 7.11], [0.5, 9.28, 6.94], [2.93, 2.85, 6.96], [1.6, 4.4, 7.7], [1.81, 10.84, 7.7], [3.9, 10.44, 8.0], [6.31, 4.01, 8.0], [0.85, 7.83, 7.83], [2.56, 1.39, 7.85], [5.95, 1.99, 8.8], [4.25, 8.42, 8.81], [1.99, 8.57, 9.02], [1.4, 2.13, 9.02], [3.96, 0.9, 8.82], [6.25, 7.34, 8.8], [6.32, 12.65, 9.4], [3.88, 6.21, 9.4], [1.36, 4.98, 9.9], [2.04, 11.42, 9.9], [4.31, 11.71, 9.77], [5.9, 5.28, 9.77], [2.77, 5.74, 10.67], [0.63, 12.18, 10.66], [6.06, 3.07, 10.64], [4.14, 9.51, 10.64], [1.75, 9.24, 11.17], [1.66, 2.79, 11.17], [3.41, 4.28, 11.39], [6.8, 10.72, 11.39], [2.37, 7.05, 11.7], [1.04, 0.61, 11.7], [4.43, 12.03, 12.06], [5.78, 5.59, 12.06], [3.41, 1.9, 12.41], [6.79, 8.34, 12.41], [5.05, 9.83, 12.62], [5.15, 3.39, 12.62], [0.67, 3.07, 13.1], [2.73, 9.5, 13.1], [4.05, 0.45, 13.15], [6.16, 6.89, 13.15], [2.51, 7.35, 13.92], [0.89, 0.91, 13.92], [5.44, 1.17, 13.98], [4.77, 7.61, 13.98], [0.49, 6.39, 14.38], [2.91, 12.83, 14.38], [2.91, 5.19, 14.49], [0.49, 11.63, 14.49], [4.77, 10.41, 14.89], [5.44, 3.97, 14.89], [0.89, 4.23, 14.95], [2.51, 10.67, 14.95], [6.16, 11.14, 15.72], [4.05, 4.7, 15.72], [2.73, 8.52, 15.77], [0.67, 2.08, 15.77], [5.15, 1.76, 16.26], [5.05, 8.2, 16.26], [6.79, 9.68, 16.47], [3.41, 3.24, 16.47], [5.75, 12.45, 16.78], [4.46, 6.01, 16.78], [1.05, 4.54, 17.2], [2.35, 10.98, 17.2], [0.01, 7.31, 17.51], [3.39, 0.87, 17.51], [1.65, 2.36, 17.72], [1.75, 8.8, 17.72], [4.07, 8.48, 18.2], [6.13, 2.04, 18.2], [0.65, 5.86, 18.25], [2.75, 12.3, 18.25], [5.91, 12.76, 19.02], [4.29, 6.32, 19.02], [2.03, 6.58, 19.08], [1.37, 0.14, 19.08], [3.89, 11.8, 19.49], [6.31, 5.36, 19.49], [6.31, 10.6, 19.59], [3.89, 4.16, 19.59], [1.37, 2.94, 19.99], [2.03, 9.38, 19.99], [4.29, 9.64, 20.06], [5.91, 3.2, 20.06], [2.75, 3.67, 20.83], [0.65, 10.11, 20.83], [6.13, 1.05, 20.87], [4.07, 7.49, 20.87], [1.75, 7.17, 21.36], [1.65, 0.73, 21.36], [3.41, 2.21, 21.52], [0.01, 8.64, 21.55], [2.37, 5.0, 21.87], [1.03, 11.42, 21.89], [4.46, 9.94, 22.26], [5.77, 3.53, 22.3], [3.43, 12.71, 22.52], [0.08, 6.25, 22.76], [5.05, 7.73, 22.81], [5.16, 1.33, 22.81], [0.75, 1.03, 23.34], [2.66, 7.54, 23.31], [4.0, 11.25, 23.28], [6.14, 4.8, 23.43], [2.39, 5.34, 24.14], [0.85, 11.73, 24.18], [5.4, 11.98, 24.08], [4.72, 5.6, 24.12], [0.43, 4.27, 24.69], [2.86, 10.76, 24.49], [2.9, 3.22, 24.62], [0.48, 9.67, 25.1], [4.73, 8.44, 24.92], [5.47, 1.91, 25.03], [1.0, 2.03, 25.25], [2.5, 8.59, 25.18], [5.88, 9.22, 26.02], [4.08, 2.7, 25.82], [2.77, 6.56, 25.95], [0.43, 0.02, 25.95], [5.14, 12.7, 26.27], [4.81, 6.12, 26.41], [6.31, 7.78, 26.91], [3.25, 1.21, 26.32], [4.97, 10.51, 26.76], [4.66, 4.0, 26.77], [1.79, 2.7, 50.66], [4.9, 4.14, 50.64], [5.39, 6.0, 50.37], [3.34, 3.41, 49.83], [2.65, 4.7, 48.72], [6.77, 3.45, 48.48], [6.06, 4.72, 47.4], [4.11, 2.16, 46.77], [4.55, 4.01, 46.61], [2.14, 2.83, 46.55], [2.58, 4.67, 44.74], [1.49, 0.88, 44.65], [1.95, 2.74, 44.56], [4.07, 5.34, 43.81], [4.71, 4.03, 42.71], [2.06, 2.81, 42.63], [1.34, 4.08, 41.53], [4.83, 4.1, 40.78], [5.28, 5.96, 40.69], [2.84, 4.75, 40.6], [4.63, 4.03, 38.78], [2.18, 2.81, 38.7], [2.63, 4.68, 38.6], [6.12, 4.7, 37.85], [5.4, 5.97, 36.75], [2.75, 4.74, 36.67], [3.38, 3.43, 35.58], [1.43, 0.88, 34.82], [1.89, 2.75, 34.73], [4.88, 4.11, 34.65], [5.33, 5.96, 32.83], [4.27, 2.17, 32.79], [4.71, 4.04, 32.65], [1.4, 4.06, 32.05], [2.04, 2.76, 30.97], [4.84, 4.07, 30.72], [4.1, 5.33, 29.65], [2.1, 2.79, 29.1], [2.57, 4.63, 28.81], [0.25, 3.49, 28.69], [3.15, 0.13, 50.66], [6.26, 1.56, 50.64], [6.75, 3.42, 50.37], [4.7, 0.84, 49.83], [4.01, 2.12, 48.72], [1.33, 0.87, 48.48], [0.61, 2.14, 47.4], [5.47, 12.46, 46.77], [5.91, 1.44, 46.61], [3.5, 0.25, 46.55], [3.94, 2.09, 44.74], [2.85, 11.18, 44.65], [3.31, 0.17, 44.56], [5.44, 2.77, 43.81], [6.07, 1.46, 42.71], [3.42, 0.23, 42.63], [2.7, 1.5, 41.53], [6.19, 1.53, 40.78], [6.64, 3.39, 40.69], [4.2, 2.17, 40.6], [5.99, 1.45, 38.78], [3.54, 0.24, 38.7], [3.99, 2.1, 38.6], [0.68, 2.13, 37.85], [6.76, 3.39, 36.75], [4.11, 2.17, 36.67], [4.75, 0.86, 35.58], [2.79, 11.19, 34.82], [3.25, 0.17, 34.73], [6.24, 1.53, 34.65], [6.67, 3.36, 32.85], [5.62, 12.47, 32.73], [6.06, 1.45, 32.63], [2.77, 1.46, 32.02], [3.4, 0.17, 30.9], [6.16, 1.52, 30.68], [5.5, 2.81, 29.56], [3.34, 0.24, 29.02], [3.92, 2.08, 28.86], [1.55, 0.98, 28.76], [4.51, 10.43, 50.66], [0.81, 11.87, 50.64], [1.3, 0.85, 50.37], [6.06, 11.14, 49.83], [5.37, 12.42, 48.72], [2.69, 11.18, 48.48], [1.97, 12.45, 47.4], [0.03, 9.88, 46.77], [0.47, 11.74, 46.61], [4.86, 10.56, 46.55], [5.3, 12.4, 44.74], [4.21, 8.61, 44.65], [4.67, 10.47, 44.56], [6.8, 0.19, 43.81], [0.63, 11.76, 42.71], [4.79, 10.54, 42.63], [4.06, 11.8, 41.53], [0.74, 11.83, 40.78], [1.2, 0.81, 40.69], [5.56, 12.48, 40.6], [0.54, 11.75, 38.78], [4.9, 10.54, 38.7], [5.36, 12.4, 38.6], [2.04, 12.43, 37.85], [1.31, 0.82, 36.75], [5.47, 12.47, 36.67], [6.11, 11.16, 35.58], [4.15, 8.61, 34.82], [4.61, 10.47, 34.73], [0.8, 11.84, 34.65], [1.23, 0.78, 32.83], [0.16, 9.9, 32.69], [0.61, 11.76, 32.62], [4.13, 11.74, 31.92], [4.77, 10.5, 30.74], [0.73, 11.83, 30.66], [0.02, 0.23, 29.57], [4.76, 10.46, 28.77], [5.3, 12.5, 28.6], [2.93, 11.28, 28.66], [5.87, 7.86, 50.66], [2.18, 9.29, 50.64], [2.66, 11.15, 50.37], [0.62, 8.56, 49.83], [6.73, 9.85, 48.72], [4.05, 8.6, 48.48], [3.34, 9.87, 47.4], [1.39, 7.31, 46.77], [1.83, 9.16, 46.61], [6.22, 7.98, 46.55], [6.66, 9.82, 44.74], [5.58, 6.03, 44.65], [6.03, 7.89, 44.56], [1.35, 10.49, 43.81], [1.99, 9.18, 42.71], [6.15, 7.96, 42.63], [5.42, 9.23, 41.53], [2.11, 9.25, 40.78], [2.56, 11.12, 40.69], [0.11, 9.9, 40.6], [1.9, 9.18, 38.78], [6.26, 7.96, 38.7], [6.72, 9.83, 38.6], [3.4, 9.85, 37.85], [2.68, 11.12, 36.75], [0.03, 9.9, 36.67], [0.66, 8.59, 35.58], [5.51, 6.04, 34.82], [5.97, 7.9, 34.73], [2.16, 9.26, 34.65], [2.61, 11.09, 32.81], [1.54, 7.35, 32.74], [1.98, 9.2, 32.61], [5.47, 9.21, 31.84], [6.1, 7.87, 30.79], [2.12, 9.26, 30.67], [1.42, 10.54, 29.56], [6.24, 7.93, 28.86], [6.7, 9.82, 28.75], [4.23, 8.57, 28.63], [0.43, 5.28, 50.66], [3.54, 6.72, 50.64], [4.03, 8.58, 50.37], [1.98, 5.99, 49.83], [1.29, 7.27, 48.72], [5.41, 6.03, 48.48], [4.7, 7.3, 47.4], [2.75, 4.73, 46.77], [3.19, 6.59, 46.61], [0.78, 5.41, 46.55], [1.22, 7.24, 44.74], [0.13, 3.45, 44.65], [0.59, 5.32, 44.56], [2.71, 7.92, 43.81], [3.35, 6.61, 42.71], [0.7, 5.39, 42.63], [6.78, 6.65, 41.53], [3.47, 6.68, 40.78], [3.92, 8.54, 40.69], [1.47, 7.32, 40.6], [3.27, 6.6, 38.78], [0.82, 5.39, 38.7], [1.27, 7.25, 38.6], [4.76, 7.28, 37.85], [4.04, 8.54, 36.75], [1.39, 7.32, 36.67], [2.02, 6.01, 35.58], [0.07, 3.46, 34.82], [0.52, 5.32, 34.73], [3.52, 6.68, 34.65], [3.98, 8.54, 32.8], [2.91, 4.77, 32.79], [3.35, 6.63, 32.65], [0.02, 6.66, 31.95], [0.65, 5.29, 30.93], [3.46, 6.65, 30.72], [2.77, 7.92, 29.61], [0.75, 5.33, 29.06], [1.24, 7.14, 28.85], [5.59, 5.98, 28.66]], "relaxed_positions_A": [[1.63, 6.47, 7.11], [1.79, 0.03, 7.11], [0.5, 9.28, 6.94], [2.93, 2.85, 6.96], [1.6, 4.4, 7.7], [1.81, 10.84, 7.7], [3.9, 10.44, 8.0], [6.31, 4.01, 8.0], [0.85, 7.83, 7.83], [2.56, 1.39, 7.85], [5.95, 1.99, 8.8], [4.25, 8.42, 8.81], [1.99, 8.57, 9.02], [1.4, 2.13, 9.02], [3.96, 0.9, 8.82], [6.25, 7.34, 8.8], [6.32, 12.65, 9.4], [3.88, 6.21, 9.4], [1.36, 4.98, 9.9], [2.04, 11.42, 9.9], [4.31, 11.71, 9.77], [5.9, 5.28, 9.77], [2.77, 5.74, 10.67], [0.63, 12.18, 10.66], [6.06, 3.07, 10.64], [4.14, 9.51, 10.64], [1.75, 9.24, 11.17], [1.66, 2.79, 11.17], [3.41, 4.28, 11.39], [6.8, 10.72, 11.39], [2.37, 7.05, 11.7], [1.04, 0.61, 11.7], [4.43, 12.03, 12.06], [5.78, 5.59, 12.06], [3.41, 1.9, 12.41], [6.79, 8.34, 12.41], [5.05, 9.83, 12.62], [5.15, 3.39, 12.62], [0.67, 3.07, 13.1], [2.73, 9.5, 13.1], [4.05, 0.45, 13.15], [6.16, 6.89, 13.15], [2.51, 7.35, 13.92], [0.89, 0.91, 13.92], [5.44, 1.17, 13.98], [4.77, 7.61, 13.98], [0.49, 6.39, 14.38], [2.91, 12.83, 14.38], [2.91, 5.19, 14.49], [0.49, 11.63, 14.49], [4.77, 10.41, 14.89], [5.44, 3.97, 14.89], [0.89, 4.23, 14.95], [2.51, 10.67, 14.95], [6.16, 11.14, 15.72], [4.05, 4.7, 15.72], [2.73, 8.52, 15.77], [0.67, 2.08, 15.77], [5.15, 1.76, 16.26], [5.05, 8.2, 16.26], [6.79, 9.68, 16.47], [3.41, 3.24, 16.47], [5.75, 12.45, 16.78], [4.46, 6.01, 16.78], [1.05, 4.54, 17.2], [2.35, 10.98, 17.2], [0.01, 7.31, 17.51], [3.39, 0.87, 17.51], [1.65, 2.36, 17.72], [1.75, 8.8, 17.72], [4.07, 8.48, 18.2], [6.13, 2.04, 18.2], [0.65, 5.86, 18.25], [2.75, 12.3, 18.25], [5.91, 12.76, 19.02], [4.29, 6.32, 19.02], [2.03, 6.58, 19.08], [1.37, 0.14, 19.08], [3.89, 11.8, 19.49], [6.31, 5.36, 19.49], [6.31, 10.6, 19.59], [3.89, 4.16, 19.59], [1.37, 2.94, 19.99], [2.03, 9.38, 19.99], [4.29, 9.64, 20.06], [5.91, 3.2, 20.06], [2.75, 3.67, 20.83], [0.65, 10.11, 20.83], [6.13, 1.05, 20.87], [4.07, 7.49, 20.87], [1.75, 7.17, 21.36], [1.65, 0.73, 21.36], [3.4, 2.21, 21.55], [0.02, 8.65, 21.58], [2.37, 4.99, 21.87], [1.03, 11.42, 21.89], [4.46, 9.93, 22.26], [5.77, 3.52, 22.31], [3.42, 12.72, 22.55], [0.07, 6.26, 22.75], [5.05, 7.73, 22.8], [5.16, 1.33, 22.81], [0.74, 1.03, 23.34], [2.66, 7.52, 23.31], [4.01, 11.25, 23.28], [6.15, 4.79, 23.42], [2.41, 5.32, 24.14], [0.87, 11.73, 24.17], [5.41, 11.98, 24.08], [4.73, 5.59, 24.14], [0.45, 4.27, 24.67], [2.86, 10.74, 24.5], [2.91, 3.21, 24.7], [0.47, 9.68, 25.08], [4.72, 8.42, 24.93], [5.49, 1.92, 25.04], [1.0, 2.03, 25.23], [2.48, 8.57, 25.16], [5.87, 9.22, 26.0], [4.11, 2.69, 25.88], [2.78, 6.55, 25.95], [0.46, 0.03, 25.95], [5.17, 12.69, 26.25], [4.82, 6.12, 26.41], [6.31, 7.8, 26.91], [3.33, 1.18, 26.41], [4.98, 10.51, 26.77], [4.7, 4.0, 26.82], [1.78, 2.74, 50.66], [4.89, 4.18, 50.63], [5.38, 6.03, 50.36], [3.33, 3.45, 49.83], [2.65, 4.73, 48.71], [6.77, 3.48, 48.47], [6.05, 4.75, 47.39], [4.11, 2.19, 46.76], [4.54, 4.05, 46.61], [2.13, 2.86, 46.55], [2.57, 4.7, 44.73], [1.49, 0.91, 44.65], [1.94, 2.78, 44.55], [4.07, 5.38, 43.8], [4.7, 4.07, 42.7], [2.06, 2.84, 42.63], [1.33, 4.11, 41.53], [4.82, 4.14, 40.78], [5.27, 6.0, 40.68], [2.83, 4.78, 40.6], [4.62, 4.06, 38.77], [2.17, 2.85, 38.69], [2.63, 4.71, 38.59], [6.11, 4.74, 37.84], [5.39, 6.0, 36.74], [2.74, 4.78, 36.67], [3.38, 3.47, 35.57], [1.42, 0.92, 34.82], [1.88, 2.78, 34.72], [4.87, 4.14, 34.64], [5.32, 5.99, 32.83], [4.26, 2.2, 32.79], [4.7, 4.07, 32.65], [1.39, 4.1, 32.06], [2.03, 2.8, 30.98], [4.83, 4.11, 30.73], [4.09, 5.36, 29.65], [2.09, 2.83, 29.11], [2.56, 4.67, 28.82], [0.25, 3.52, 28.72], [3.14, 0.16, 50.66], [6.25, 1.6, 50.63], [6.74, 3.46, 50.36], [4.7, 0.87, 49.83], [4.01, 2.15, 48.71], [1.32, 0.91, 48.47], [0.61, 2.18, 47.39], [5.47, 12.5, 46.76], [5.91, 1.47, 46.61], [3.49, 0.29, 46.55], [3.93, 2.13, 44.73], [2.85, 11.22, 44.65], [3.3, 0.2, 44.55], [5.43, 2.8, 43.8], [6.06, 1.49, 42.7], [3.42, 0.27, 42.63], [2.69, 1.53, 41.53], [6.18, 1.56, 40.78], [6.64, 3.42, 40.68], [4.19, 2.21, 40.6], [5.98, 1.49, 38.77], [3.53, 0.27, 38.69], [3.99, 2.13, 38.59], [0.67, 2.16, 37.84], [6.75, 3.43, 36.74], [4.1, 2.2, 36.67], [4.74, 0.89, 35.57], [2.78, 11.22, 34.82], [3.24, 0.21, 34.72], [6.24, 1.57, 34.64], [6.66, 3.39, 32.85], [5.61, 12.5, 32.73], [6.05, 1.48, 32.63], [2.76, 1.49, 32.0], [3.39, 0.21, 30.88], [6.16, 1.55, 30.69], [5.49, 2.85, 29.57], [3.34, 0.29, 28.98], [3.91, 2.13, 28.9], [1.54, 1.02, 28.76], [4.5, 10.47, 50.66], [0.81, 11.9, 50.63], [1.3, 0.88, 50.36], [6.06, 11.18, 49.83], [5.37, 12.46, 48.71], [2.69, 11.21, 48.47], [1.97, 12.48, 47.39], [0.02, 9.92, 46.76], [0.46, 11.78, 46.61], [4.85, 10.59, 46.55], [5.29, 12.43, 44.73], [4.21, 8.64, 44.65], [4.66, 10.5, 44.55], [6.79, 0.23, 43.8], [0.62, 11.8, 42.7], [4.78, 10.57, 42.63], [4.05, 11.84, 41.53], [0.74, 11.86, 40.78], [1.19, 0.85, 40.68], [5.55, 12.51, 40.6], [0.54, 11.79, 38.77], [4.89, 10.57, 38.69], [5.35, 12.44, 38.59], [2.03, 12.46, 37.84], [1.31, 0.85, 36.74], [5.46, 12.51, 36.67], [6.1, 11.2, 35.57], [4.15, 8.65, 34.82], [4.6, 10.51, 34.72], [0.79, 11.87, 34.64], [1.22, 0.81, 32.83], [0.16, 9.94, 32.7], [0.61, 11.79, 32.61], [4.12, 11.78, 31.9], [4.77, 10.53, 30.74], [0.72, 11.87, 30.66], [0.02, 0.27, 29.57], [4.77, 10.49, 28.77], [5.3, 12.54, 28.6], [2.93, 11.31, 28.67], [5.87, 7.89, 50.66], [2.17, 9.33, 50.63], [2.66, 11.19, 50.36], [0.61, 8.6, 49.83], [6.73, 9.88, 48.71], [4.05, 8.64, 48.47], [3.33, 9.91, 47.39], [1.38, 7.34, 46.76], [1.82, 9.2, 46.61], [6.21, 8.02, 46.55], [6.66, 9.86, 44.73], [5.57, 6.06, 44.65], [6.02, 7.93, 44.55], [1.35, 10.53, 43.8], [1.98, 9.22, 42.7], [6.14, 8.0, 42.63], [5.41, 9.26, 41.53], [2.1, 9.29, 40.78], [2.55, 11.15, 40.68], [0.11, 9.94, 40.6], [1.9, 9.21, 38.77], [6.25, 8.0, 38.69], [6.71, 9.86, 38.59], [3.39, 9.89, 37.84], [2.67, 11.15, 36.74], [0.02, 9.93, 36.67], [0.66, 8.62, 35.57], [5.51, 6.07, 34.82], [5.96, 7.93, 34.72], [2.15, 9.29, 34.64], [2.6, 11.13, 32.81], [1.53, 7.38, 32.74], [1.98, 9.23, 32.61], [5.46, 9.25, 31.84], [6.1, 7.91, 30.8], [2.11, 9.3, 30.67], [1.42, 10.58, 29.56], [6.23, 7.96, 28.86], [6.7, 9.85, 28.76], [4.24, 8.6, 28.66], [0.42, 5.32, 50.66], [3.53, 6.75, 50.63], [4.02, 8.61, 50.36], [1.97, 6.02, 49.83], [1.28, 7.31, 48.71], [5.41, 6.06, 48.47], [4.69, 7.33, 47.39], [2.74, 4.77, 46.76], [3.18, 6.62, 46.61], [0.77, 5.44, 46.55], [1.21, 7.28, 44.73], [0.13, 3.49, 44.65], [0.58, 5.35, 44.55], [2.71, 7.95, 43.8], [3.34, 6.64, 42.7], [0.7, 5.42, 42.63], [6.77, 6.69, 41.53], [3.46, 6.71, 40.78], [3.91, 8.58, 40.68], [1.47, 7.36, 40.6], [3.26, 6.64, 38.77], [0.81, 5.42, 38.69], [1.27, 7.29, 38.59], [4.75, 7.31, 37.84], [4.03, 8.58, 36.74], [1.38, 7.36, 36.67], [2.02, 6.04, 35.57], [0.06, 3.5, 34.82], [0.52, 5.36, 34.72], [3.51, 6.72, 34.64], [3.97, 8.58, 32.8], [2.91, 4.8, 32.8], [3.35, 6.66, 32.64], [0.01, 6.7, 31.95], [0.65, 5.33, 30.94], [3.45, 6.68, 30.73], [2.77, 7.96, 29.62], [0.74, 5.36, 29.07], [1.24, 7.18, 28.86], [5.59, 6.01, 28.68]], "largest_force_eV_per_A": 0.049}, "run_times": ["structure search with the learned potential PET-MAD and D3 (328 atoms): 865 s on 16 vCPUs (Intel Xeon).", "r²SCAN+rVV10 potentials and edges of a bulk crystal in our DFT code, 2 runs (10 to 32 atoms): 6 to 24 s each on 16 vCPUs (AMD EPYC, Intel Xeon).", "HSE06 band edges of a bulk crystal in our DFT code (32 atoms): 8 s on 60 vCPUs (AMD EPYC).", "HSE06 band edges of a bulk crystal in our DFT code (10 atoms): 10 s on 16 vCPUs (AMD EPYC).", "r²SCAN+rVV10 relaxation of a slab in our DFT code (328 atoms): 1,086 s on 60 vCPUs (AMD EPYC).", "r²SCAN+rVV10 single point of a slab in our DFT code (328 atoms): 223 s on 60 vCPUs (AMD EPYC).", "r²SCAN+rVV10 relaxation of a slab in our DFT code, 2 runs (128 to 200 atoms): 367 to 388 s each on 16 vCPUs (Intel Xeon).", "r²SCAN+rVV10 single point of a slab in our DFT code, 2 runs (128 to 200 atoms): 66 to 206 s each on 16 vCPUs (AMD EPYC, Intel Xeon)."]}